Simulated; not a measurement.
{"formula": "Ba3La2MoO9", "space_group": "P-3m1", "property": "elastic stiffness", "method": {"name": "r²SCAN, from the stresses under small strains with the atoms relaxed, at 0 K", "program": "dft", "known_error": "In our tests of r²SCAN on semiconductors and insulators without moments, the bulk modulus was typically 6% from the measured one (167 crystals), and the shear modulus 4%, mostly too high (57)."}, "notes": ["The remaining notes are on the crystal's structure and ground state.", "The gap in r²SCAN is typically 20 to 30% too narrow, by our tests."], "caution": "Some of these results are doubtful; see the notes after them.", "values": {"bulk_modulus_GPa": null, "shear_modulus_GPa": null, "young_modulus_GPa": null, "poisson_ratio": null, "elastically_stable": null, "elastic_constants_GPa": null, "density_g_per_cm3": 5.96}, "structure": {"cell": {"a": 6.303, "c": 7.527}, "sites": [["Ba", "1a", 0, 0, 0], ["Ba", "2d", "1/3", "2/3", 0.2968], ["La", "2d", "1/3", "2/3", 0.8124], ["Mo", "1b", 0, 0, 0.5], ["O", "3e", 0.5, 0, 0], ["O", "6i", 0.1433, 0.8567, 0.6482]], "relaxed_in": "r²SCAN", "starting_structure": "a guess, made by putting other elements into another crystal's structure, and relaxing or resizing it with learned potentials"}, "ground_state": {"method": "r²SCAN", "program": "dft", "energy_above_hull_meV_per_atom": 94, "magnetic_order": "none"}, "notes_on_the_results": {"notes": ["A strain of about 1% moves atoms by up to 0.60 Å, and that cell ends about 21 meV per atom below the relaxed crystal. So the crystal is unstable, or only a small barrier keeps it from a lower structure, and there are no reliable elastic constants. Atoms of the site O2, counting that element's sites in the structure's order, move furthest, one of them roughly along [011], under the strain ε₁ = −0.2%, ε₂ = −0.8%, ε₆ = −0.9% (x along a and y in the plane of a and b).", "A linear fit to the stresses all the same gives, in GPa, C₁₁ = 71.1, C₁₂ = 98.2, C₁₃ = 39.1, C₃₃ = 107, C₄₄ = 66.5, C₁₄ = 7.1 (atoms relaxed under strains of about 1%, x along a and y in the plane of a and b). By those the crystal would be mechanically unstable, but such a fit can't show that it is. These numbers may be far off, and don't count as results.", "That fit includes the lower structure's stress, so its numbers aren't this crystal's."]}, "run_times": {"this_property": ["r²SCAN relaxation in a fixed cell for the elastic constants, 4 runs (15 atoms, 100 k-points): from 16 s (8 steps) to 34 s (9 steps) on 16 vCPUs, summing to 90 s."]}}